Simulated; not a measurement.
{"reaction": "MoO2Br2 + GeH3 → MoO2Br + GeH3Br", "what": "Abstraction in the gas: GeH3 takes Br from Mo.", "about": "One reaction of two uncharged molecules in the gas. The first is a precursor for atomic layer or chemical vapour deposition, a fragment of one or the product of its earlier exchanges, and the other a co-reactant, etchant, by-product or radical that it may meet. Such reactions run where doses overlap, and are only analogues of those on a surface. The reaction was listed by rule, so the same pair may react faster in another way, and its molecules may never have been made. Each is taken as a monomer, though some, such as BH3 and many of Al's, dimerise. Formulas show which atoms are joined, and no multiple bonds.", "method": {"program": "PySCF 2.15.1, in Gaussian basis sets with density fitting. Elements beyond Kr have scalar-relativistic core potentials, and lighter ones no relativity.", "search": "The learned potential OrbMol-v2 searched each molecule's shapes, conformers and spins. It sought the path from random guesses with the bonds half made, and by drawing the free molecules together, and followed each saddle down on both sides. Isomers of one complex are taken to interconvert freely.", "structures": "The lowest few forms of each molecule and the lowest path's saddles were relaxed in ωB97X-D3(BJ), in def2-TZVP with def2-SVP on C and H. So were that path's intermediates, and the reactants' complex and the deepest one where the potential binds them by over 34 kJ/mol, in one whole spin. That functional also gave the harmonic vibrations (by finite differences), the dipoles, the Mayer bond orders and the Hirshfeld charges, whose free atoms are spherical, spin-restricted Hartree–Fock ones.", "energies": "Single points on those structures in def2-TZVPD, with no counterpoise correction. ωB97M-V is the main method, and each molecule has the spin that is lowest in it. Open shells are unrestricted, and so is a singlet saddle, pair's complex or molecule with a partly filled d shell, where ωB97X-D3(BJ) finds that lower. Those states were tested for stability only in that functional, from which the others start. The d⁰ molecules of Cr, Ru and Os were tested too, unless a doubt says otherwise, but are taken as open shells only where all four functionals prefer that by 8 kJ/mol or more, since exact exchange favours it. Other singlet molecules are restricted and untested. r²SCAN has no exact exchange, and usually puts barriers too low. Spin–orbit coupling is left out, but for the levels of free O, OH and halogen atoms, which are from separate first-order PBE0 runs in our DFT code.", "CCSD(T)": "On restricted Hartree–Fock orbitals with a frozen core, in def2-TZVPP, plus MP2's change on going to def2-QZVPP. It isn't extrapolated to a complete basis. Transition metals' outer s and p shells, and the d shells of Ga to Br and In to I, are correlated in these valence bases with no counterpoise correction, which overbinds their saddles and complexes (by up to 26 kJ/mol, or 39%, in a few tests in MP2).", "thermal_terms": "Ideal gases at 1 bar, of rigid rotors with unscaled harmonic vibrations, each in one conformer. The entropy of modes under about 100 cm⁻¹ is damped by Grimme's formula. All the methods share these terms.", "rates": "Transition-state theory from the free reactants over each saddle, with Eckart's tunnelling. That is in series with their meeting, as hard spheres 5 Å across, and with the products' parting, by detailed balance with such a meeting (or for a single product, with its falling apart at kT/h). They're forward rates, in the limit of high pressure, with any complex in a steady state. An error of 10 kJ/mol changes one eightfold at 300 °C. The shared entropies' error can be tenfold too, and isn't in the spread."}, "known_errors": ["Against measurements on small molecules, ωB97M-V missed three of our five marks. Its reaction enthalpies are off by 7 kJ/mol on average (8%) in 27 cases with no transition metal, which passed, and by 20 (24%) in 14 with one, which missed. Its 16 rates of abstraction are off threefold on average, which passed. Its 12 other rates are off twentyfold, and their changes between like cases by 106%, which missed. The worst are its only two of transition metals: Ti(NMe2)4 with NH3 is ten million times too slow, for no known reason, and Fe(CO)4 with H2, which changes spin, 20,000 times too fast. Its 20 activation energies are off by 7 kJ/mol (42%), which missed. In that order CCSD(T), which lacks that Ti case, is off by 6%, 16%, elevenfold, eightfold and 21%. Four more cases have no calculated rate. Nearly all the rates are of silanes and germanes, and none is of Mo, W, Ru, Rh or Ir, nor of an exchange between centres, a silylation, an addition to an oxo or a transfer of O.", "In 47 random cases with a rate, most of them small, a separate search from other random starts gave one over ten times higher in 1 (2%), by 300,000 times, and over ten times lower in 2.", "DFT refines only the potential's lowest saddle for a stage, unless that fails. "], "molecules": {"MoO2Br2": {"spin": "singlet", "reacting_bonds": ["Mo–Br 2.38 Å, order 1.03"], "charges_e": ["Mo +0.83"], "dipole_D": 1.25, "symmetry_number": 2}, "GeH3": {"spin": "doublet", "dipole_D": 0.02, "symmetry_number": 3}, "MoO2Br": {"spin": "doublet", "charges_e": ["Mo +0.83"], "dipole_D": 2.05, "symmetry_number": 1}, "GeH3Br": {"spin": "singlet", "reacting_bonds": ["Ge–Br 2.30 Å, order 1.01"], "charges_e": ["Ge +0.30"], "dipole_D": 1.96, "symmetry_number": 3}}, "reaction_enthalpy_at_298_K_kJ_mol": {"ωB97M-V": -12.4, "PW6B95-D3(BJ)": -1.5, "PBE0-D3(BJ)": 3.3, "r²SCAN-D4": 23.6, "CCSD(T)": 0.7, "range": "36.0 kJ/mol, 434% of their mean size", "signs": "differ"}, "of_which_zero_point_kJ_mol": 5.9, "reaction_entropy_at_298_K_J_mol_K": 19.4, "ωB97M-V_reaction_free_energy_at_1_bar_kJ_mol": {"100 °C": -19.7, "200 °C": -21.7, "300 °C": -23.6, "400 °C": -25.5}, "paths": [{"whole_spin": "doublet", "tries": 80, "path": "The lowest found. A lower one may exist.", "stages": [{"no_barrier": "On the potential the free reactants can fall together into the products' complex with no barrier. ωB97X-D3(BJ) single points at 17 places on that approach, from +2 to -105 kJ/mol over those molecules in their lowest spins, show none over 4 kJ/mol, though one between two of them wouldn't show, and that functional and basis tend to bind more than ωB97M-V does."}], "lowest_complexes_found": [{"what": "an intermediate with both the old and the new bonds, off the path that was found", "enthalpy_over_the_free_reactants_at_298_K_kJ_mol": {"ωB97M-V": -79.6, "PW6B95-D3(BJ)": -66.8, "PBE0-D3(BJ)": -61.7, "r²SCAN-D4": -31.4, "range": "48.2 kJ/mol, 81% of their mean size", "signs": "agree"}, "entropy_at_298_K_J_mol_K": -133.3, "parting": ["Mo–Br 2.58 Å, order 0.55"], "forming": ["Ge–Br 2.38 Å, order 0.77"], "charge_on_the_first_reactants_atoms_e": -0.31, "spin_on_them": 0.98}, {"what": "the reactants' complex", "enthalpy_over_the_free_reactants_at_298_K_kJ_mol": {"ωB97M-V": -7.1, "PW6B95-D3(BJ)": -18.1, "PBE0-D3(BJ)": -16.8, "r²SCAN-D4": -9.6, "range": "11.0 kJ/mol, 85% of their mean size", "signs": "agree"}, "entropy_at_298_K_J_mol_K": -141.7, "parting": ["Mo–Br 2.43 Å, order 0.97"], "forming": ["Ge–Br 3.19 Å, order 0.08"], "other_bonds_between_the_two": ["Mo–Ge 2.95 Å, order 0.41"], "charge_on_the_first_reactants_atoms_e": -0.09, "spin_on_them": 0.47}]}], "rates": {"no_saddle": "The methods enter only by the reaction's free energy, so their agreement says nothing of the rate's error.", "°C": [100, 200, 300, 400], "log10_rate_constant_cm3_per_molecule_and_s": {"ωB97M-V": [-9.5, -9.5, -9.5, -9.4], "PW6B95-D3(BJ)": [-9.6, -9.5, -9.5, -9.5], "PBE0-D3(BJ)": [-9.7, -9.6, -9.5, -9.5], "r²SCAN-D4": [-11.9, -11.2, -10.7, -10.4], "CCSD(T)": [-9.6, -9.5, -9.5, -9.5], "range": [2.4, 1.7, 1.2, 1.0]}, "ωB97M-V_log10_chance_per_collision": [0.0, 0.0, 0.0, 0.0], "ωB97M-V_limited_at_300_°C_by": "the reactants' meeting, so this is only a ceiling, and the need to line up can make the real rate far lower"}, "run_times": ["search over shapes, conformers and spins, with the learned potential OrbMol-v2, 4 runs (4 to 5 atoms): 11 to 17 s each on 4 vCPUs (AMD EPYC, Intel Xeon).", "ωB97X-D3(BJ) relaxations and vibrations, and single points in four functionals, in PySCF (5 atoms): 280 s on 8 vCPUs (AMD EPYC).", "ωB97X-D3(BJ) relaxations and vibrations, and single points in four functionals, in PySCF, 2 runs (4 to 5 atoms): 32 to 64 s each on 4 vCPUs (AMD EPYC).", "ωB97X-D3(BJ) relaxations and vibrations, and single points in four functionals, in PySCF (4 atoms): 415 s on 16 vCPUs (AMD EPYC).", "search for a reaction's path, with the learned potential OrbMol-v2 (9 atoms): 178 s on 16 vCPUs (AMD EPYC).", "ωB97X-D3(BJ) single points along a path, in PySCF (9 atoms): 1,380 s on 8 vCPUs (Intel Xeon).", "ωB97X-D3(BJ) relaxation of a complex, its vibrations, and single points in four functionals, in PySCF, 2 runs (9 atoms): 1,920 to 3,441 s each on 8 vCPUs (AMD EPYC).", "CCSD(T) in a triple-zeta basis, and MP2 in that and a quadruple-zeta one, in PySCF, 2 runs (4 to 5 atoms): 795 to 796 s each on 8 vCPUs (AMD EPYC).", "CCSD(T) in a triple-zeta basis, and MP2 in that and a quadruple-zeta one, in PySCF, 2 runs (4 to 5 atoms): 65 to 83 s each on 4 vCPUs (AMD EPYC, Intel Xeon)."]}